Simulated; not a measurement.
{"formula": "Rb3NaIr2O9", "space_group": "P6_3/mmc", "property": "orbital make-up of the electronic states", "method": {"name": "r²SCAN, with Löwdin's projections of the states", "program": "our DFT code", "known_error": "In our tests on 61 crystals, our DFT code and VASP agreed within 0.05 eV on a centre and 1 point on a share nine times in ten, but another choice of orbitals often changes a share by 10 to 60% of itself, and typically moves a centre by 0.1 eV, or by 0.3 for an early metal's d and 0.7 for a metal's p."}, "notes": ["Our DFT code projects the states on free atoms' orbitals, made orthogonal by Löwdin's method, and our own script averages over energy, so counts and shares are approximate.", "A shell's centre is the mean energy of the middle 80% of its filled states, over all its element's atoms, and its marks are the means around their 10% and 90% points. Its count includes its share of the bonds, so a formally empty shell has one too.", "What a shell has below the lowest energy that is counted, as in the 2s bands of N, O and F, is left out, so its count can be short.", "Energies are from the Fermi level, and states are counted down to −12 eV, or −17 for Rb 4p. A shell may have gaps between its marks, so its centre is a mean and needn't be a level. Weight in a distant band can pull a mark far out, and the centre too.", "Densities of states are of both spins, and are converged to about 5%, except beside narrow peaks and in dips. Those at the Fermi level are averaged over about 0.1 eV, so beside a steep edge they take in its tail.", "The empty d shell of Rb isn't projected on, though those of Ca, Sr and Ba are. So the other atoms' figures take in part of that weight, and can read up to about a fifth higher than they would beside one of those three.", "The rest of the states lies in shells that aren't named, such as most elements' outer s, or in no orbital, as between the atoms. Most metals' empty p shells aren't projected on, so their neighbours' counts and shares take in part of that weight.", "These states are calculated without spin–orbit coupling, which would split Ir 5d and Rb 4p.", "The remaining notes are on the crystal's structure and ground state.", "Without a U, r²SCAN can turn an insulating oxide or halide with moments into a metal.", "The magnetic orders were compared without spin–orbit coupling, which is strong on Ir, and can change which is lowest.", "r²SCAN can give a metal moments that are too large, or that the real one lacks, and can choose the wrong order."], "caution": "The crystal's structure or ground state is in some doubt; see the notes after the results.", "structure": {"cell": {"a": 6.113, "c": 14.455}, "sites": [["Rb", "2b", 0, 0, 0.25], ["Rb", "4f", "1/3", "2/3", 0.0992], ["Na", "2a", 0, 0, 0], ["Ir", "4f", "1/3", "2/3", 0.6518], ["O", "6h", 0.5326, 0.0652, 0.25], ["O", "12k", 0.1841, 0.3682, 0.5903]], "relaxed_in": "r²SCAN", "starting_structure": "a guess, made by putting other elements into another crystal's structure, and relaxing or resizing it with learned potentials"}, "values": {"filled_shells": {"Rb 4p": {"electrons_per_atom": 6.0, "centre_eV": -9.75, "lower_mark_eV": -10.0, "upper_mark_eV": -9.2}, "Ir 5d": {"electrons_per_atom": 5.9, "centre_eV": -6.04, "lower_mark_eV": -7.4, "upper_mark_eV": -1.5}, "O 2p": {"electrons_per_atom": 4.8, "centre_eV": -3.3, "lower_mark_eV": -6.7, "upper_mark_eV": -1.2}}, "states_at_the_fermi_level_per_eV_per_atom": 0.56, "mean_states_per_eV_per_atom_in_ranges_from_the_fermi_level": {"−1.5 to 0 eV": 0.35, "−0.3 to 0 eV": 0.22, "0 to 0.3 eV": 0.44, "0 to 1.5 eV": 0.36}, "shares_at_the_fermi_level_percent": {"O 2p": 59, "Ir 5d": 36, "the rest": 4}, "states_at_the_fermi_level_per_eV_per_atom_of_its_element": {"Ir 5d": 1.5, "O 2p": 0.55}}, "ground_state": {"method": "r²SCAN", "program": "our DFT code", "energy_above_hull_meV_per_atom": 0, "magnetic_order": "antiferromagnetic"}, "notes_on_the_results": {"notes": ["Within 1.5 eV of the Fermi level the density of states, per eV and atom and averaged over about 0.1 eV, is highest (1.01) at the lower end of that range. Within 1.5 eV of the Fermi level it is lowest (0.000) at the upper end of that range.", "The remaining notes are on the crystal's structure and ground state.", "The Ir ions lie on a symmetry axis and, by a rough count from the net moment, may have their d level partly filled. Uniform strains that split it led to no clearly lower state, but no run started from a Jahn–Teller distortion that alternates from ion to ion. So r²SCAN could have missed a gap that needs such a distortion, or an order of the orbitals or charges.", "The ground state's Fermi level lies about 0.1 eV above a gap of about 0.3 eV, with 2 electrons between them for every 30 atoms."]}, "run_times": {"this_property": ["Our DFT code, r²SCAN single point with density of states (30 atoms, 147 k-points, 845-point k-mesh for the density of states, spin-polarised): 4.9 min on 16 vCPUs (Intel Xeon)."]}}